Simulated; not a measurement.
{"reaction": "Ru(cymene)(chd) + H → Ru(cyclo[CH2CHCHCHCHCH])(cymene) + H2", "what": "Abstraction in the gas: H takes H from C.", "abbreviations": {"cymene": "p-cymene, C10H14", "chd": "1,3-cyclohexadiene, C6H8"}, "about": "One reaction of two uncharged molecules in the gas. The first is a precursor for atomic layer or chemical vapour deposition, a fragment of one or the product of its earlier exchanges, and the other a co-reactant, etchant, by-product or radical that it may meet. Such reactions run where doses overlap, and are only analogues of those on a surface. The reaction was listed by rule, so the same pair may react faster in another way, and its molecules may never have been made. Each is taken as a monomer, though some, such as BH3 and many of Al's, dimerise. Formulas show which atoms are joined, and no multiple bonds.", "method": {"program": "PySCF 2.15.1, in Gaussian basis sets with density fitting. Elements beyond Kr have scalar-relativistic core potentials, and lighter ones no relativity.", "search": "The learned potential OrbMol-v2 searched each molecule's shapes, conformers and spins. It sought the path from random guesses with the bonds half made, and by drawing the free molecules together, and followed each saddle down on both sides. Isomers of one complex are taken to interconvert freely.", "structures": "The lowest few forms of each molecule and the lowest path's saddles were relaxed in ωB97X-D3(BJ), in def2-TZVP with def2-SVP on C and H. So were that path's intermediates, and the reactants' complex and the deepest one where the potential binds them by over 34 kJ/mol, in one whole spin. That functional also gave the harmonic vibrations (by finite differences), the dipoles, the Mayer bond orders and the Hirshfeld charges, whose free atoms are spherical, spin-restricted Hartree–Fock ones.", "energies": "Single points on those structures in def2-TZVPD, with no counterpoise correction. ωB97M-V is the main method, and each molecule has the spin that is lowest in it. Open shells are unrestricted, and so is a singlet saddle, pair's complex or molecule with a partly filled d shell, where ωB97X-D3(BJ) finds that lower. Those states were tested for stability only in that functional, from which the others start. The d⁰ molecules of Cr, Ru and Os were tested too, unless a doubt says otherwise, but are taken as open shells only where all four functionals prefer that by 8 kJ/mol or more, since exact exchange favours it. Other singlet molecules are restricted and untested. r²SCAN has no exact exchange, and usually puts barriers too low. Spin–orbit coupling is left out, but for the levels of free O, OH and halogen atoms, which are from separate first-order PBE0 runs in our DFT code.", "thermal_terms": "Ideal gases at 1 bar, of rigid rotors with unscaled harmonic vibrations, each in one conformer. The entropy of modes under about 100 cm⁻¹ is damped by Grimme's formula. All the methods share these terms.", "rates": "Transition-state theory from the free reactants over each saddle, with Eckart's tunnelling. That is in series with their meeting, as hard spheres 5 Å across, and with the products' parting, by detailed balance with such a meeting (or for a single product, with its falling apart at kT/h). They're forward rates, in the limit of high pressure, with any complex in a steady state. An error of 10 kJ/mol changes one eightfold at 300 °C. The shared entropies' error can be tenfold too, and isn't in the spread."}, "known_errors": ["Against measurements on small molecules, ωB97M-V missed three of our five marks. Its reaction enthalpies are off by 7 kJ/mol on average (8%) in 27 cases with no transition metal, which passed, and by 20 (24%) in 14 with one, which missed. Its 16 rates of abstraction are off threefold on average, which passed. Its 12 other rates are off twentyfold, and their changes between like cases by 106%, which missed. The worst are its only two of transition metals: Ti(NMe2)4 with NH3 is ten million times too slow, for no known reason, and Fe(CO)4 with H2, which changes spin, 20,000 times too fast. Its 20 activation energies are off by 7 kJ/mol (42%), which missed. In that order CCSD(T), which lacks that Ti case, is off by 6%, 16%, elevenfold, eightfold and 21%. Four more cases have no calculated rate. Nearly all the rates are of silanes and germanes, and none is of Mo, W, Ru, Rh or Ir, nor of an exchange between centres, a silylation, an addition to an oxo or a transfer of O.", "In 47 random cases with a rate, most of them small, a separate search from other random starts gave one over ten times higher in 1 (2%), by 300,000 times, and over ten times lower in 2.", "DFT refines only the potential's lowest saddle for a stage, unless that fails. "], "molecules": {"Ru(cymene)(chd)": {"spin": "singlet", "reacting_bonds": ["C–H 1.11 Å, order 0.93"], "charges_e": ["Ru +0.32", "C -0.08"], "dipole_D": 2.34, "symmetry_number": 1}, "H": {"spin": "doublet", "dipole_D": 0.0, "symmetry_number": 1}, "Ru(cyclo[CH2CHCHCHCHCH])(cymene)": {"spin": "doublet", "charges_e": ["Ru +0.29"], "dipole_D": 1.97, "symmetry_number": 1}, "H2": {"spin": "singlet", "reacting_bonds": ["H–H 0.76 Å, order 1.00"], "dipole_D": 0.0, "symmetry_number": 2}}, "reaction_enthalpy_at_298_K_kJ_mol": {"ωB97M-V": -76.0, "PW6B95-D3(BJ)": -82.7, "PBE0-D3(BJ)": -66.9, "r²SCAN-D4": -84.9, "range": "18.0 kJ/mol, 23% of their mean size", "signs": "agree"}, "of_which_zero_point_kJ_mol": -10.1, "reaction_entropy_at_298_K_J_mol_K": 32.0, "ωB97M-V_reaction_free_energy_at_1_bar_kJ_mol": {"100 °C": -87.9, "200 °C": -91.1, "300 °C": -94.4, "400 °C": -97.6}, "paths": [{"whole_spin": "doublet", "tries": 224, "path": "The lowest found. A lower one may exist.", "stages": [{"saddle_between": "the reactants' complex and the products' complex, by descents on the potential, whose saddle is like this one", "imaginary_mode_cm-1": "1168i", "enthalpy_over_the_free_reactants_at_298_K_kJ_mol": {"ωB97M-V": 11.7, "PW6B95-D3(BJ)": 2.1, "PBE0-D3(BJ)": -1.7, "r²SCAN-D4": -17.9, "range": "29.6 kJ/mol, 354% of their mean size", "signs": "differ"}, "of_which_zero_point_kJ_mol": -6.5, "entropy_at_298_K_J_mol_K": -101.3, "parting": ["C–H 1.28 Å, order 0.55"], "forming": ["H–H 1.01 Å, order 0.39"], "charge_on_the_first_reactants_atoms_e": 0.05, "spin_on_them": 0.55, "structure_Å": "Ru 0.00 0.00 0.00; C -3.19 -0.89 -0.71; H -3.82 -1.22 -1.56; H -3.24 -1.66 0.06; H -3.64 0.03 -0.31; C -1.77 -0.65 -1.16; C -1.35 0.64 -1.60; H -2.05 1.47 -1.57; C -0.01 0.87 -2.02; H 0.30 1.88 -2.30; C 0.96 -0.16 -1.98; C 2.38 0.11 -2.45; H 2.58 1.17 -2.21; C 3.43 -0.74 -1.73; H 3.31 -0.66 -0.64; H 3.37 -1.80 -2.01; H 4.44 -0.39 -1.99; C 2.47 -0.07 -3.97; H 2.25 -1.11 -4.25; H 3.49 0.17 -4.33; H 1.76 0.58 -4.49; C 0.53 -1.46 -1.53; H 1.25 -2.26 -1.44; C -0.82 -1.70 -1.17; H -1.10 -2.70 -0.81; C 0.15 -0.51 2.05; H -0.32 -1.41 2.45; C -0.58 0.71 1.90; H -1.63 0.80 2.19; C 0.15 1.75 1.21; H -0.44 2.63 0.92; C 1.58 2.03 1.53; H 1.76 2.86 2.24; H 2.08 2.51 0.45; C 2.35 0.76 1.83; H 3.28 0.72 1.24; H 2.66 0.73 2.90; C 1.47 -0.44 1.49; H 2.01 -1.40 1.43; H 2.49 2.84 -0.41"}]}], "rates": {"°C": [100, 200, 300, 400], "log10_rate_constant_cm3_per_molecule_and_s": {"ωB97M-V": [-13.0, -12.6, -12.3, -12.0], "PW6B95-D3(BJ)": [-11.7, -11.6, -11.4, -11.3], "PBE0-D3(BJ)": [-11.3, -11.2, -11.1, -11.1], "r²SCAN-D4": [-9.3, -9.6, -9.7, -9.8], "range": [3.7, 3.0, 2.6, 2.2]}, "ωB97M-V_log10_chance_per_collision": [-4.3, -4.0, -3.7, -3.5], "ωB97M-V_limited_at_300_°C_by": "a saddle", "ωB97M-V_tunnelling_factor_at_the_highest_saddle": [2.2, 1.7, 1.4, 1.3]}, "run_times": ["search over shapes, conformers and spins, with the learned potential OrbMol-v2, 2 runs (38 to 39 atoms): 340 to 375 s each on 16 vCPUs (AMD EPYC).", "ωB97X-D3(BJ) relaxations and vibrations, and single points in four functionals, in PySCF, 2 runs (38 to 39 atoms): 14,735 to 17,606 s each on 16 vCPUs (AMD EPYC).", "ωB97X-D3(BJ) relaxations and vibrations, and single points in four functionals, in PySCF, 2 runs (1 to 2 atoms): 3 to 8 s each on 4 vCPUs (AMD EPYC).", "search over shapes, conformers and spins, with the learned potential OrbMol-v2 (2 atoms): 12 s on 4 vCPUs (Intel Xeon).", "search for a reaction's path, with the learned potential OrbMol-v2, 2 runs (40 atoms): 2,193 to 2,454 s each on 16 vCPUs (AMD EPYC).", "ωB97X-D3(BJ) saddle search and vibrations, and single points in four functionals, in PySCF (40 atoms): 11,957 s on 16 vCPUs (Intel Xeon).", "ωB97X-D3(BJ) relaxation of a complex, its vibrations, and single points in four functionals, in PySCF (40 atoms): 18,843 s on 16 vCPUs (AMD EPYC)."]}